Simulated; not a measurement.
{"solid": "V3B2", "about": "A crystal that was calculated as a possible film or rival in conductors' atomic layer deposition. It may be unstable, or no solid at these temperatures. It was relaxed from a database's structure, with no shaking. No other forms were searched, so this needn't be the lowest or the usual one.", "method": "Plane-wave PAW DFT, with no Hubbard U or spin–orbit coupling. rev-vdW-DF2 made the structures, and the other functionals are single points on those. Each energy had a search for lower electronic states, and is extrapolated to no smearing. optB88-vdW is close kin to rev-vdW-DF2, so their agreement shows little, and RPBE has no dispersion, which leaves layered and molecular crystals strained or unbound. Every functional's thermal terms come from rev-vdW-DF2's harmonic phonons (by phonopy), at a fixed volume, with no electronic, magnetic or configurational entropy. Melting, sublimation and other changes of phase are ignored.", "lab_check": "This sort of solid hasn't been checked against measurements here.", "formation_in_eV_an_atom": {"from": "solid V and α-boron", "static_energy": {"rev-vdW-DF2": -0.736, "r²SCAN+rVV10": -0.809, "optB88-vdW": -0.703, "RPBE": -0.723}, "agreement_on_that": "The methods agree on the sign, and range over 0.11 eV an atom, or 14% of their mean.", "enthalpy_at_298_K": {"rev-vdW-DF2": -0.739, "r²SCAN+rVV10": -0.811, "optB88-vdW": -0.705, "RPBE": -0.725}, "free_energy_at_200_°C": {"rev-vdW-DF2": -0.704, "r²SCAN+rVV10": -0.777, "optB88-vdW": -0.671, "RPBE": -0.691}, "free_energy_at_300_°C": {"rev-vdW-DF2": -0.697, "r²SCAN+rVV10": -0.77, "optB88-vdW": -0.663, "RPBE": -0.684}, "free_energy_at_400_°C": {"rev-vdW-DF2": -0.69, "r²SCAN+rVV10": -0.762, "optB88-vdW": -0.656, "RPBE": -0.676}}, "in_rev-vdW-DF2": {"space_group": "P4/mbm (127)", "volume_in_Å³_an_atom": 9.77, "shortest_distances_in_Å": {"B–B": 1.784, "B–V": 2.266, "V–V": 2.579}, "structure": {"cell": {"a_Å": 5.704, "b_Å": 5.704, "c_Å": 3.004, "alpha": 90.0, "beta": 90.0, "gamma": 90.0}, "fractional_positions": "V 0.0000 0.0000 0.0000; V 0.5000 0.5000 0.0000; V 0.8211 0.3211 0.5000; V 0.6789 0.8211 0.5000; V 0.3211 0.1789 0.5000; V 0.1789 0.6789 0.5000; B 0.6106 0.1106 0.0000; B 0.8894 0.6106 0.0000; B 0.1106 0.3894 0.0000; B 0.3894 0.8894 0.0000"}, "phonons": {"atoms_in_the_supercell": 40, "highest_in_cm⁻¹_with_no_LO–TO_splitting": 762, "zero_point_energy_in_eV_an_atom": 0.077, "entropy_at_298_K_in_J/K_a_mole_of_formula_units": 69.6}}, "run_times": ["rev-vdW-DF2 relaxation of a crystal (10 atoms): 11 s on 16 vCPUs (AMD EPYC).", "rev-vdW-DF2 single point, with a search for lower electronic states (10 atoms): 15 s on 16 vCPUs (AMD EPYC).", "r²SCAN+rVV10 single point, with a search for lower electronic states (10 atoms): 28 s on 16 vCPUs (AMD EPYC).", "optB88-vdW single point, with a search for lower electronic states (10 atoms): 36 s on 16 vCPUs (Intel Xeon).", "RPBE single point, with a search for lower electronic states (10 atoms): 18 s on 16 vCPUs (Intel Xeon).", "rev-vdW-DF2 forces for phonopy's finite displacements, in the DFT code (40 atoms): 50 s on 16 vCPUs (AMD EPYC)."]}